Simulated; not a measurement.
{"series": "Adsorption of water and the alcohols, ROH, on GaAs(100)-(2×2), ending in As–S pairs", "what_changes": "the group R", "about": "These values are gathered from the members' own records, and the series may have further members that aren't given here. A pair of members is compared in the methods that have both. The methods disagree on it if two put it in opposite orders, each by more than any stated margin, and it's otherwise too close to tell if one is within that margin. Signs are counted likewise. A percentage is null where the mean size is within the margin. Agreement between methods doesn't show that they're right.", "quantities": [{"quantity": "adsorption energy, in eV", "methods_and_checks": ["Plane-wave PAW DFT, with one adsorbate in a periodic slab's cell. A learned potential proposed the poses, r²SCAN+rVV10 relaxed the best, and the other functionals took its lowest structure, which they relaxed again on metals and left as it was elsewhere, so another form may be lower in them. Each value is for the lowest structure found in which the adsorbate stays whole, counted from the clean slab and the free adsorbate, and is negative for binding. A member that reacted in every start, or in effect in its lowest structure, is missing. Reactions weren't searched for and no barrier was calculated, so a member with no remark on a lower product may be only metastable too. Members can also differ in their cell, as each one's coverage shows, and unlike surfaces in their slab's thickness and in how fully they're ended."], "members": [{"member": "H2O", "note": "0.8 per nm²; hydrogen-bonded; its class is unchecked against measurements", "r²SCAN+rVV10": -0.45, "rev-vdW-DF2": -0.39, "RPBE-D3": -0.36, "HSE06-D3": -0.42, "ωB97M-V": -0.46}, {"member": "MeOH", "note": "0.8 per nm²; hydrogen-bonded; its class is unchecked against measurements", "r²SCAN+rVV10": -0.55, "rev-vdW-DF2": -0.51, "RPBE-D3": -0.46, "HSE06-D3": -0.55, "ωB97M-V": -0.58}, {"member": "EtOH", "note": "0.8 per nm²; hydrogen-bonded; its class is unchecked against measurements", "r²SCAN+rVV10": -0.61, "rev-vdW-DF2": -0.55, "RPBE-D3": -0.5, "HSE06-D3": -0.62, "ωB97M-V": -0.65}], "agreement": {"margin": 0.05, "all methods": {"on_each_member's_sign": {"agree": 3, "disagree": 0}, "on_each_pair's_order": {"agree": 2, "disagree": 0, "too_close_to_tell": 1}}, "rev-vdW-DF2 against r²SCAN+rVV10": {"on_each_member's_sign": {"agree": 3, "disagree": 0}, "on_each_pair's_order": {"agree": 2, "disagree": 0, "too_close_to_tell": 1}, "mean_difference": 0.0533, "mean_absolute_difference_as_percent_of_the_mean_size": 9.9, "mean_absolute_difference_in_changes_between_members_as_percent_of_their_mean_size": 12.5}, "RPBE-D3 against r²SCAN+rVV10": {"on_each_member's_sign": {"agree": 3, "disagree": 0}, "on_each_pair's_order": {"agree": 2, "disagree": 0, "too_close_to_tell": 1}, "mean_difference": 0.0967, "mean_absolute_difference_as_percent_of_the_mean_size": 18.0, "mean_absolute_difference_in_changes_between_members_as_percent_of_their_mean_size": 12.5}, "HSE06-D3 against r²SCAN+rVV10": {"on_each_member's_sign": {"agree": 3, "disagree": 0}, "on_each_pair's_order": {"agree": 3, "disagree": 0}, "mean_difference": 0.00667, "mean_absolute_difference_as_percent_of_the_mean_size": 2.5, "mean_absolute_difference_in_changes_between_members_as_percent_of_their_mean_size": 25.0}, "ωB97M-V against r²SCAN+rVV10": {"on_each_member's_sign": {"agree": 3, "disagree": 0}, "on_each_pair's_order": {"agree": 3, "disagree": 0}, "mean_difference": -0.0267, "mean_absolute_difference_as_percent_of_the_mean_size": 5.0, "mean_absolute_difference_in_changes_between_members_as_percent_of_their_mean_size": 18.8}}}]}